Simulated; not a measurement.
{"film": "amorphous In–Ga–Zn oxide (In:Ga:Zn = 3:2:1)", "defect": "one H in an oxygen vacancy", "series": "Single H atoms in oxygen vacancies in amorphous In–Ga–Zn oxide (In:Ga:Zn = 3:2:1), from site to site", "method": "Plane-wave PAW DFT in our DFT code, at the one k-point (¼, ¼, ¼) and at the film's own fixed lattice. r²SCAN found the structures, with the middle of a smooth cutoff at 330 eV in the searches and then at 540 eV. HSE06, DD-PBE0 and HISS are single points at those structures, at 510 eV. DD-PBE0 has 1/ε∞ = 0.267 of exact exchange, by the film's calculated ε∞, and HISS is a double range-separated hybrid. An even number of electrons was relaxed without spin, and then tested for a lower magnetic state in r²SCAN, but in the hybrids only at saddles with a narrow gap. \"HSE06, relaxed\" is no single point, but has each structure converged again in HSE06. At each charge DFT relaxed starting structures about the site, and for a full shell that stayed there a learned potential proposed more. The lowest form at the site was taken, which needn't be the lowest in the cell. Where hops were searched, it then settled, step by step, into any lower minimum that it reaches with its electrons kept, either over less than 0.2 eV or, if that minimum is no hop away, by a way no higher than its lowest hop. Values are for the settled form unless they say otherwise. Only forms with the H on metal were searched, and a hydroxyl beside trapped electrons may lie lower. Further electrons count as the defect's if a metal within 4.2 Å of the H has a good share of them, so their trap may be a new bond beside it. Some starts at −1 moved metals or an O by 1 to 3 Å to make room for one, and how fast such a form arises is unknown. The learned potential followed up only the first round of those starts, and only where that gave a new or lower form. A hop moves an O or H by over 1.5 Å to another site, or changes what an H is bonded to. It keeps any trapped electrons at every minimum and saddle on its way, and in r²SCAN has a barrier back of at least 0.15 eV. Its barrier is r²SCAN's highest saddle over the start, with no zero-point energy or correction for images. Where it has several, those within 0.1 eV of that one were tested too, and some lower ones, as where its prefactor is large. Its rate adds the waiting time over any of them that lengthens the wait by a quarter or more in some method. An untested one may still be the slowest. A rate is along that one way, and counts no time in any minimum but the start. A hop's end may fall further. A single hop may be undone, so these aren't the activation energies of diffusion. Climbing-image nudged elastic bands (NEBs) ran towards the likeliest neighbouring minima. A saddle was sought at each hump, and any that converged was relaxed down both sides, until saddles, or NEBs with no hump, joined the two ends, or a few rounds had run. The lowest hops found are given, with each sort of end in turn. Rates are from harmonic transition-state theory with quantum modes and no thermal expansion, times Skodje and Truhlar's tunnelling factor for a parabolic barrier. A prefactor is one saddle's rate divided by exp(−barrier/kT), so it includes the zero-point energy, which the barrier leaves out. Every method's rate has r²SCAN's prefactor, in which any other mode within 15 cm⁻¹ of zero counts as 15. The modes are the whole cell's, at the lower cutoff. Structures and charges are r²SCAN's. In, Ga and Zn count as bonded to O within 2.65, 2.35 and 2.5 Å, and to H within 2.45, 2.2 and 2.25. A bond to O is broken or made if it passes that by 0.15 Å on both sides. Coordinates are in Å from the O, the vacant site, the H or the middle of two H.", "film's_making": "The film is modelled by 8 cubic, periodic and stoichiometric cells of 174 atoms, with no surface and no hydrogen of their own. A learned potential cooled each from a melt, at 10 K/ps from 1,900 to 700 K, at no pressure. r²SCAN relaxed the cells to zero pressure, though a cube keeps a shear stress of about 1 GPa, and aged them: it put a vacancy (neutral, and +2) or a proton at each O, or a hydride beside each metal atom, relaxed, undid that and relaxed again, and kept any form that was over 0.04 eV lower with no O–O or metal–metal bond. A wider search can still find lower ones. A sputtered or ALD film isn't made so, and its structure may differ.", "known_errors": "At 34 sites r²SCAN's search was repeated with twice the effort and another seed. Of their 50 lowest barriers, 37 stayed within 0.05 eV. The rest moved by a median of 24%, and three several-fold, mostly as the defect began in another form. At the full cutoff and with opposite finite differences, 12 hops' r²SCAN prefactors moved by 0.08 of a decade (root mean square; 20%), but the harmonic approximation itself wasn't tested. Converged again in cells eight times as large, in r²SCAN at the lower cutoff, 61 barriers moved by 0.10 eV (root mean square; 12% of their mean), and most where the defect rearranges the film widely. Nine more had saddles whose filled level lay over r²SCAN's conduction edge or within 0.3 eV of it, and at least four of those ionised. Even with their electrons kept at the defect, the nine fell by 25% on average (17% in HSE06 at those structures), and two by over 75%. At the same structures, 31 r²SCAN barriers differed in VASP by 0.05 eV (root mean square; 6%). Against the RPA at the same structures, 36 barriers of defects with H were on average 12% lower in r²SCAN, and 7 to 8% in HSE06 and DD-PBE0, while HISS's scattered by 12%. For 24 of bare vacancies, the root mean square difference was 5% in HSE06 and DD-PBE0, 10% in r²SCAN and 14% in HISS.", "lab_check": "We found no measured barrier or rate that is known to be this defect's, so these values are unchecked. Models of films' anneals and transistors' drift that were built on like calculations have missed their tests against measurements.", "cell": {"atoms": "In36 Ga24 Zn12 O102", "side_Å": 12.98, "film's_density_g/cm³": 6.15}, "site": "cell 5, site 109 (InGa2Zn), an O that was chosen at random, apart from its cell's others", "charges": [{"charge": "+1", "start": {"vacant_O_site_in_the_perfect_film": {"its_metals_(and_how_many_O_each_has)": "Ga at 1.88 Å (4 O), Zn at 2.15 Å (5 O), In at 2.17 Å (6 O), Ga at 2.25 Å (6 O)", "Bader_charge_e": -1.31, "electron's_potential_energy_over_the_mean_at_O_eV": -0.23}, "hydrogen_is": "H on metal", "hydrogen": [{"nearest_O_Å": 2.68, "its_metals": "Ga at 1.63 Å (3 O), In at 2.02 Å (5 O)", "Bader_charge_e": -0.47}]}, "search": "36 relaxations at neighbouring places, 32 NEBs and 34 saddles", "hops": [{"hop": "from H on metal to a hydroxyl", "saddles_on_the_way": 2, "H_moves_Å": [2.94], "film's_change": {"furthest_move": "Ga by 0.85 Å", "move_over_0.5_Å": "1 Ga and 1 In", "bonds_broken": "1 In–O", "bonds_made": "2 Ga–O"}, "saddle": {"its_unstable_mode_moves_most": "H", "hydrogen": [{"nearest_O_Å": 1.53, "its_metals": "In at 1.90 Å (4 O)", "Bader_charge_e": 0.03}], "atoms_within_3.5_Å_of_the_moving_H_xyz": "H 0.00 0.00 0.00; O 0.22 -0.90 -1.22; In -0.97 0.72 1.47; O -0.60 1.56 -1.92; Ga 1.12 0.44 -2.30; O -2.84 0.02 0.51; In -2.48 0.56 -1.44; O -0.99 -1.25 2.45; O 2.39 1.29 -1.12; Zn 0.72 -2.15 1.95; In 1.75 -2.40 -1.05; O 2.05 -0.83 2.60; O 3.20 -1.23 0.08", "imaginary_wavenumber_cm⁻¹": 1074}, "end": {"hydrogen_is": "a hydroxyl", "hydrogen": [{"nearest_O_Å": 0.972, "next_O_Å": 2.31, "between_those_O_Å": 3.22, "nearest_O's_metals": "Ga at 2.03 Å (6 O), In at 2.19 Å (6 O), In at 2.30 Å (6 O)", "Bader_charge_e": 0.58}], "trapped_electrons": {"of_the_highest_filled_level": "In with 4 O has 33% (and gains 0.88 e), Zn with 5 O has 4% (and gains 0.05 e)", "closest_of_those_metals": "In–Zn at 3.87 Å, against 4.21 in the perfect film"}}, "end_over_the_start_eV": {"r²SCAN": 0.15, "HSE06": 0.16, "DD-PBE0": 0.2, "HISS": 0.46, "HSE06, relaxed": 0.13}, "barrier_eV": {"r²SCAN": 1.24, "HSE06": 1.31, "DD-PBE0": 1.35, "HISS": 1.59, "HSE06, relaxed": 1.3}, "barrier's_range_across_methods": {"eV": 0.36, "percent_of_their_mean": 26}, "zero-point_change_eV": -0.11, "rates": {"100 °C": {"prefactor_THz": 690.0, "log10_of_the_rate_per_second": {"r²SCAN": -1.9, "HSE06": -2.8, "DD-PBE0": -3.4, "HISS": -6.7, "HSE06, relaxed": -2.7}, "range_in_decades": 4.8, "H's_rate_over_D's": 3.1}, "250 °C": {"prefactor_THz": 250.0, "log10_of_the_rate_per_second": {"r²SCAN": 2.5, "HSE06": 1.8, "DD-PBE0": 1.4, "HISS": -1.0, "HSE06, relaxed": 1.9}, "range_in_decades": 3.4, "H's_rate_over_D's": 2.1}, "400 °C": {"prefactor_THz": 160.0, "log10_of_the_rate_per_second": {"r²SCAN": 5.0, "HSE06": 4.4, "DD-PBE0": 4.1, "HISS": 2.3, "HSE06, relaxed": 4.5}, "range_in_decades": 2.7, "H's_rate_over_D's": 1.8}}}, {"hop": "from H on metal to a hydroxyl", "saddles_on_the_way": 2, "H_moves_Å": [3.04], "film's_change": {"furthest_move": "In by 0.68 Å", "move_over_0.5_Å": "2 In and 1 O", "bonds_broken": "1 In–O and 1 Ga–O", "bonds_made": "1 In–O and 1 Ga–O"}, "saddle": {"its_unstable_mode_moves_most": "H", "hydrogen": [{"nearest_O_Å": 1.367, "next_O_Å": 2.59, "between_those_O_Å": 3.31, "nearest_O's_metals": "In at 2.05 Å (4 O), In at 2.25 Å (6 O)", "its_metals": "Ga at 1.76 Å (3 O), In at 2.30 Å (6 O), In at 2.36 Å (4 O)", "Bader_charge_e": 0.03}], "atoms_within_3.5_Å_of_the_moving_H_xyz": "H 0.00 0.00 0.00; O -0.97 -0.96 0.03; Ga 0.98 1.25 -0.75; In -0.18 -0.84 2.13; In -0.88 -0.83 -2.02; O 0.97 0.19 -2.40; O -1.12 1.01 2.30; O -0.03 2.88 -0.94; O 1.70 -0.04 2.70; In -1.01 2.86 1.22; O -1.80 1.04 -2.53; Ga -2.85 0.38 1.68; O -2.77 1.85 0.34; O 0.44 -2.85 1.91; O 1.54 -2.56 -1.77", "imaginary_wavenumber_cm⁻¹": 1204}, "end": {"hydrogen_is": "a hydroxyl", "hydrogen": [{"nearest_O_Å": 0.985, "next_O_Å": 1.99, "between_those_O_Å": 2.93, "nearest_O's_metals": "In at 2.31 Å (5 O), In at 2.36 Å (4 O), In at 2.50 Å (6 O)", "Bader_charge_e": 0.59}], "trapped_electrons": {"of_the_highest_filled_level": "In with 4 O has 18% (and gains 0.61 e), Ga with 3 O has 17% (and gains 0.55 e)", "closest_of_those_metals": "In–Ga at 2.65 Å, against 3.35 in the perfect film"}}, "end_over_the_start_eV": {"r²SCAN": -0.71, "HSE06": -0.76, "DD-PBE0": -0.76, "HISS": -0.65, "HSE06, relaxed": -0.78}, "barrier_eV": {"r²SCAN": 1.38, "HSE06": 1.4, "DD-PBE0": 1.42, "HISS": 1.56, "HSE06, relaxed": 1.4}, "barrier's_range_across_methods": {"eV": 0.18, "percent_of_their_mean": 12}, "zero-point_change_eV": -0.06, "rates": {"100 °C": {"prefactor_THz": 64.0, "log10_of_the_rate_per_second": {"r²SCAN": -4.9, "HSE06": -5.1, "DD-PBE0": -5.4, "HISS": -7.2, "HSE06, relaxed": -5.1}, "range_in_decades": 2.4, "H's_rate_over_D's": 3.4}, "250 °C": {"prefactor_THz": 25.0, "log10_of_the_rate_per_second": {"r²SCAN": 0.1, "HSE06": -0.1, "DD-PBE0": -0.3, "HISS": -1.6, "HSE06, relaxed": -0.1}, "range_in_decades": 1.7, "H's_rate_over_D's": 2.1}, "400 °C": {"prefactor_THz": 17.0, "log10_of_the_rate_per_second": {"r²SCAN": 2.9, "HSE06": 2.8, "DD-PBE0": 2.6, "HISS": 1.6, "HSE06, relaxed": 2.8}, "range_in_decades": 1.3, "H's_rate_over_D's": 1.8}}}, {"hop": "H moves among the metals", "saddles_on_the_way": 2, "H_moves_Å": [3.98], "film's_change": {"furthest_move": "Ga by 1.13 Å", "move_over_0.5_Å": "2 Ga, 4 O and 3 In", "bonds_broken": "3 In–O, 1 Ga–O and 1 Zn–O", "bonds_made": "3 In–O and 3 Ga–O"}, "saddle": {"its_unstable_mode_moves_most": "H", "hydrogen": [{"nearest_O_Å": 2.494, "its_metals": "In at 1.78 Å (4 O)", "Bader_charge_e": -0.39}], "atoms_within_3.5_Å_of_the_moving_H_xyz": "H 0.00 0.00 0.00; In 0.47 -1.50 -0.83; O 0.00 -2.27 1.04; O -0.99 0.88 -2.18; O 1.99 -0.14 -1.71; Ga -2.08 1.48 -0.86; O -1.90 1.64 0.99; Ga 2.02 1.57 -1.14; O 0.82 2.67 -0.34; O -0.12 0.60 2.76; In -0.02 2.49 1.80; Ga -1.93 0.09 2.42; In 0.75 -1.29 2.79", "imaginary_wavenumber_cm⁻¹": 129}, "end": {"hydrogen_is": "H on metal", "hydrogen": [{"nearest_O_Å": 2.476, "its_metals": "Ga at 1.60 Å (3 O), In at 2.24 Å (4 O)", "Bader_charge_e": -0.43}]}, "end_over_the_start_eV": {"r²SCAN": 1.09, "HSE06": 1.0, "DD-PBE0": 0.99, "HISS": 0.97, "HSE06, relaxed": 0.99}, "barrier_eV": {"r²SCAN": 1.66, "HSE06": 1.55, "DD-PBE0": 1.55, "HISS": 1.58, "HSE06, relaxed": 1.55}, "barrier's_range_across_methods": {"eV": 0.11, "percent_of_their_mean": 7}, "zero-point_change_eV": 0.01, "rates": {"100 °C": {"prefactor_THz": 1.3, "log10_of_the_rate_per_second": {"r²SCAN": -10.3, "HSE06": -8.9, "DD-PBE0": -8.7, "HISS": -9.2, "HSE06, relaxed": -8.9}, "range_in_decades": 1.5, "H's_rate_over_D's": 1.3}, "250 °C": {"prefactor_THz": 1.4, "log10_of_the_rate_per_second": {"r²SCAN": -3.8, "HSE06": -2.8, "DD-PBE0": -2.7, "HISS": -3.1, "HSE06, relaxed": -2.8}, "range_in_decades": 1.1, "H's_rate_over_D's": 1.2}, "400 °C": {"prefactor_THz": 1.4, "log10_of_the_rate_per_second": {"r²SCAN": -0.3, "HSE06": 0.5, "DD-PBE0": 0.6, "HISS": 0.3, "HSE06, relaxed": 0.5}, "range_in_decades": 0.8, "H's_rate_over_D's": 1.2}}}], "notes": ["The search also has a saddle that r²SCAN converged from a structure to which HSE06 had carried a higher one."]}], "note_on_the_runs": "A run of rough relaxations has up to four, with the time of all and the steps of the longest.", "run_times": ["rough r²SCAN relaxations of a search, in our DFT code, 9 runs (174 atoms): 567 to 1,375 s each on 4 vCPUs (AMD EPYC, Intel Xeon).", "rough r²SCAN bands, with their saddles and descents, in our DFT code, 19 runs (174 atoms): 132 to 2,348 s each on 8 vCPUs (AMD EPYC, Intel Xeon).", "rough r²SCAN bands, with their saddles and descents, in our DFT code, 13 runs (174 atoms): 195 to 4,022 s each on 4 vCPUs (AMD EPYC, Intel Xeon).", "r²SCAN saddle search and single point, in our DFT code, 4 runs (174 atoms): 229 to 314 s each on 8 vCPUs (AMD EPYC).", "HSE06 saddle search and single point, in our DFT code, 4 runs (174 atoms): 31 to 68 s each on one H100.", "a rough r²SCAN saddle and its descents, in our DFT code (174 atoms): 466 s on 4 vCPUs (AMD EPYC).", "single points in HSE06, DD-PBE0, HISS, with the search for lower states, in our DFT code, 3 runs (174 atoms): 52 to 58 s each on one H100.", "r²SCAN relaxation and single point, in our DFT code, 3 runs (174 atoms): 162 to 256 s each on 8 vCPUs (AMD EPYC).", "HSE06 relaxation and single point, in our DFT code (174 atoms): 41 s on one H100.", "the whole cell's rough r²SCAN force constants, by finite differences, in our DFT code, 4 runs (174 atoms): 208 to 266 s each on one H100.", "single points in HSE06, DD-PBE0, HISS, with the search for lower states, in our DFT code, 3 runs (174 atoms): 1,062 to 7,581 s each on 16 vCPUs (AMD EPYC, Intel Xeon).", "HSE06 relaxation and single point, in our DFT code, 2 runs (174 atoms): 593 to 806 s each on 16 vCPUs (AMD EPYC, Intel Xeon)."]}